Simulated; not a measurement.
{"formula": "Sr3SnO", "space_group": "Pm-3m", "property": "plasma frequency and Fermi velocity", "method": {"name": "r²SCAN+rVV10", "program": "The DFT code and BoltzTraP2 26.3.1", "known_error": "In our tests on 28 metals, its plasma frequencies missed the measured ones by 13% in the median and were mostly too high, most of all in the magnets Fe and FeSn, at 1.7 and 2.6 times the measured."}, "caution": "Some of these results are doubtful; see the notes after them.", "values": {"plasma_frequency_eV": null, "rms_fermi_velocity_1e5_m_per_s": null, "resistivity_times_mean_free_path_1e-16_ohm_m2": null}, "structure": {"cell": {"a": 5.122}, "sites": [["Sr", "3c", 0, 0.5, 0.5], ["Sn", "1a", 0, 0, 0], ["O", "1b", 0.5, 0.5, 0.5]], "relaxed_in": "r²SCAN+rVV10", "starting_structure": "a guess, made by putting other elements into a known structure and scaling its cell"}, "ground_state": {"method": "r²SCAN+rVV10", "program": "dft", "energy_above_hull_meV_per_atom": 0, "magnetic_order": "none"}, "notes_on_the_results": {"notes": ["The sums over the Fermi surface are at 300 K, without spin–orbit coupling. The plasma frequency is Drude's, unscreened. All electrons are taken to have one mean free path λ, which isn't calculated. Correlations that make electrons heavier are left out. The figures below failed a check, so they are only a guide, and aren't given as values.", "The plasma frequency is 0.23 eV in all directions. The root-mean-square velocity is 5.03 × 10⁵ m/s. On their own k-mesh, these sums have 0.002 states per eV and atom at the Fermi level.", "The resistivity times λ is 5000 × 10⁻¹⁶ Ω m² in all directions. A product of over 999 isn't given as a value, since it is only rough, and the k-mesh's noise can make it far too low.", "With under 0.02 states per eV and atom at the Fermi level the sums are unsure, since the k-meshes may miss or misjudge such small pockets of carriers. The valence and conduction bands overlap by next to nothing, if at all, so the number of carriers depends strongly on the temperature.", "A check of the slopes at some points suggests that the interpolation makes the plasma frequency about 5% too high.", "The remaining notes are on the crystal's structure and ground state.", "The crystal's relaxation began in space group Pnma with 20 atoms in the primitive cell, and ended within 0.03 Å of the higher symmetry of space group Pm-3m.", "The ground state's bands, in r²SCAN+rVV10, touch or overlap only slightly, and that functional can close a real gap."]}, "run_times": {"this_property": ["r²SCAN+rVV10 single point with band energies, 3 runs (5 atoms, 500 k-points): from 8 s (bands at 35 k-points) to 13 s (bands at 168 k-points) on 4 vCPUs (AMD EPYC), summing to 30 s.", "r²SCAN+rVV10 single point with band energies, 16 runs (5 atoms, 500 k-points): from 6 s (bands at 320 k-points) to 29 s (bands at 3,276 k-points) on 16 vCPUs (AMD EPYC), summing to 3.8 min.", "BoltzTraP2, band interpolation and Boltzmann transport, 6 runs (5 atoms, 5 bands): from 4 s (35 irreducible k-points) to 1.7 min (2,470 irreducible k-points) on 4 vCPUs (AMD EPYC), summing to 2.3 min.", "BoltzTraP2, band interpolation and Boltzmann transport, 2 runs (5 atoms, 5 bands): 8.9 min (6,552 irreducible k-points) and 31 min (13,685 irreducible k-points) on 32 vCPUs.", "Together these used 22 vCPU-hours."]}}